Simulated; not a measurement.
{"property": "segregation of a dopant, solute or vacancy to a planar fault", "host": "IrAl", "host_structure": "B2", "fault": "antiphase boundary on (1 1 0), with a shift of 1/2[1 -1 1]", "guest": "Cu on a site of Ir", "series": ["Guests on sites of Ir at the antiphase boundary on (1 1 0), with a shift of 1/2[1 -1 1] in B2 IrAl"], "definition": "A segregation energy is that of the cell with the guest at a site, less that with it at the reference, 11.7 Å from the fault's middle. A negative one means that the fault binds the guest. As the clean fault relaxed, its two sides moved 0.7 Å sideways from the ideal structure's.", "method": "r²SCAN, with plane waves and PAW, in a fixed periodic cell of 132 sites, in which the faults lie 23 Å apart and the guest 8.5 Å from its images. The learned potential PET-MAD, which knows no charge, relaxed 15 starts, with the guest or its neighbours pushed off each site. r²SCAN relaxed every atom, from each ideal site, keeping each start's symmetry. The plane waves faded out smoothly about a cutoff of 570 eV, with Gaussian smearing of 0.2 eV, and energies are taken to zero width. It was relaxed on 3×3×1 k-points, and its energy is on 9×8×2. The DFT code's search for lower electronic states ran on each final structure, on the coarser mesh, and included magnetic ones. PBEsol and RPBE repeated the main sites as single points on r²SCAN's structures, at 360 and 360 eV. The structures were scaled by 0.999 for PBEsol and 1.013 for RPBE, which brings the pure host to that functional's own volume. There is no spin–orbit coupling, and no vibration or temperature. Neighbours are listed out to 3.16 Å, or to 1.22 times the nearest one's distance if that is more.", "known_errors": "These segregation energies haven't been checked against measurements. Wider or longer cells, or denser k-meshes, moved the energies of ten substitutional solutes in nonmagnetic elemental metals by 0.005 eV (5%) on average, and at most by 0.02. Larger cells weren't tried in compounds. A search with three times the starts and no symmetry changed one of 13 cases drawn at random, none of them an interstitial, by over 0.01 eV. That was Ni in TiN, by 0.06, which can leave its site in several directions. A metal's expansion is an estimate, corrected by the finer mesh's stress and a guessed stiffness, and can differ by 0.05 Å from its relaxed structure's.", "doubts": ["Some of these results are doubtful; see the notes after them."], "segregation_energy_on_the_site_nearest_the_fault's_middle_eV": {"r2SCAN": -0.451, "PBEsol": -0.422, "RPBE": -0.418}, "agreement": "The methods agree on the sign. They span 0.033, or 8% of their mean size.", "sites": [{"height_ang": 1.15, "segregation_energy_eV": {"r2SCAN": -0.451, "PBEsol": -0.422, "RPBE": -0.418}, "r2SCAN": {"without_the_guest": {"neighbours_ang": "2 Al at 2.535, 1 Al at 2.554, 2 Al at 2.563, 2 Al at 2.625, 1 Ir at 2.917, 4 Ir at 2.994, 1 Ir at 3.076", "bader_charge_e": -2.39}, "neighbours_ang": "2 Al at 2.574, 3 Al at 2.605, 2 Al at 2.647, 2 Ir at 2.876, 1 Ir at 2.953, 2 Ir at 2.987, 1 Ir at 3.007", "move_off_the_site_ang": 0.1, "bader_charge_e": -0.51, "segregation_on_the_coarser_mesh_eV": -0.595}}, {"height_ang": 3.26, "segregation_energy_eV": {"r2SCAN": 0.232, "PBEsol": 0.218, "RPBE": 0.185}, "r2SCAN": {"without_the_guest": {"neighbours_ang": "2 Al at 2.547, 2 Al at 2.590, 2 Al at 2.597, 2 Al at 2.670, 1 Ir at 2.917, 1 Ir at 2.967, 3 Ir at 2.994, 1 Ir at 3.076", "bader_charge_e": -2.28}, "neighbours_ang": "4 Al at 2.589, 2 Al at 2.599, 2 Al at 2.628, 1 Ir at 2.840, 2 Ir at 2.971, 2 Ir at 3.016, 1 Ir at 3.023", "move_off_the_site_ang": 0.08, "bader_charge_e": -0.56, "segregation_on_the_coarser_mesh_eV": 0.098}}, {"height_ang": 5.36, "segregation_energy_eV": {"r2SCAN": 0.293}, "r2SCAN": {"without_the_guest": {"neighbours_ang": "2 Al at 2.567, 4 Al at 2.593, 2 Al at 2.641, 1 Ir at 2.967, 1 Ir at 2.980, 4 Ir at 2.994", "bader_charge_e": -2.27}, "neighbours_ang": "4 Al at 2.559, 2 Al at 2.580, 2 Al at 2.599, 1 Ir at 2.901, 1 Ir at 2.944, 2 Ir at 2.977, 1 Ir at 3.060, 1 Ir at 3.066", "move_off_the_site_ang": 0.1, "bader_charge_e": -0.63, "segregation_on_the_coarser_mesh_eV": 0.215}}, {"height_ang": 9.58, "segregation_energy_eV": {"r2SCAN": 0.044}, "r2SCAN": {"without_the_guest": {"neighbours_ang": "4 Al at 2.590, 2 Al at 2.593, 2 Al at 2.604, 2 Ir at 2.986, 4 Ir at 2.993", "bader_charge_e": -2.31}, "neighbours_ang": "2 Al at 2.537, 2 Al at 2.549, 2 Al at 2.558, 2 Al at 2.566, 1 Ir at 2.973, 3 Ir at 2.982, 1 Ir at 3.032, 1 Ir at 3.041", "move_off_the_site_ang": 0.04, "bader_charge_e": -0.69, "segregation_on_the_coarser_mesh_eV": 0.038}}, {"height_ang": 11.69, "role": "the reference", "stands_at_eV": 0.0, "r2SCAN": {"without_the_guest": {"neighbours_ang": "8 Al at 2.594, 2 Ir at 2.987, 4 Ir at 2.993", "bader_charge_e": -2.31}, "neighbours_ang": "8 Al at 2.551, 2 Ir at 2.982, 4 Ir at 3.009", "move_off_the_site_ang": 0.0, "bader_charge_e": -0.7}}], "relaxation_volume_at_the_reference_from_the_cell's_pressure_r2SCAN_ang3": -1.1, "clean_fault_r2SCAN": {"energy_mJ_per_m2": 576, "expansion_along_the_normal_ang": 0.19, "volume_for_each_site_ang3": 13.52}, "perfect_crystal_r2SCAN": {"space_group": "Pm-3m (221)", "unstrained_cell_to_which_the_indices_refer": {"a_ang": 2.994, "b_ang": 2.994, "c_ang": 2.994, "alpha": 90.0, "beta": 90.0, "gamma": 90.0}, "bulk_modulus_at_fixed_shape_and_sites_GPa": 250}, "structures_r2SCAN": {"about": "The atoms are those nearest the guest, in Å from it, with z along the fault's normal.", "cell_ang": [[0.0, 8.467, 0.0], [-8.981, 0.0, 0.0], [-1.497, 0.723, 23.471]], "at_a_height_of_1.15_ang": ["Cu 0.000 0.000 0.000", "Al -1.498 -0.037 2.093", "Al 1.498 -0.037 2.093", "Al -1.533 -2.107 -0.020", "Al -0.003 1.196 -2.314", "Al 1.532 -2.107 -0.020", "Al -1.533 2.158 -0.002", "Al 1.533 2.159 -0.002", "Ir 1.499 -0.918 -2.273", "Ir -1.505 -0.918 -2.274", "Ir 0.000 2.049 2.126", "Ir 2.985 0.073 0.076", "Ir -2.986 0.073 0.079", "Ir 0.000 -2.114 2.139", "Al -0.003 -3.009 -2.213", "Al 3.000 1.203 -2.217", "Al -3.007 1.202 -2.216", "Ir 0.001 -4.162 0.064", "Ir 2.992 2.078 2.185", "Ir -2.992 2.078 2.186", "Ir 1.478 3.267 -2.298", "Ir -1.485 3.267 -2.298", "Ir -0.001 -0.052 4.266", "Ir 2.994 -2.151 2.184", "Ir -2.995 -2.151 2.184", "Al -0.003 -0.842 -4.341"], "at_the_reference": ["Cu 0.000 0.000 0.000", "Al -1.468 0.000 2.085", "Al -1.468 0.000 -2.085", "Al 1.468 0.000 2.085", "Al 1.468 0.000 -2.085", "Al -1.467 2.088 0.001", "Al -1.467 -2.089 0.000", "Al 1.467 2.089 0.000", "Al 1.467 -2.088 -0.001", "Ir 2.982 0.000 0.000", "Ir -2.982 0.000 0.000", "Ir 0.000 2.129 -2.126", "Ir 0.000 -2.129 2.126", "Ir 0.000 -2.131 -2.126", "Ir 0.000 2.131 2.126", "Ir 0.000 0.002 -4.218", "Ir 0.000 -0.002 4.218", "Ir -2.991 -2.118 2.110", "Ir 2.991 2.118 -2.110", "Ir -2.991 2.118 -2.110", "Ir 2.991 -2.118 2.110", "Ir -2.991 2.118 2.111", "Ir 2.991 -2.118 -2.111", "Ir 2.992 2.118 2.111", "Ir -2.992 -2.118 -2.111", "Ir 0.000 -4.234 0.000"]}, "notes_on_the_results": {"doubts": ["The two farthest sites differ by 0.044 eV, or 10% of the largest energy near the fault, so the reference is that uncertain."]}, "run_times": ["r²SCAN relaxation of the perfect crystal, in the DFT code (2 atoms): 17 s on 8 vCPUs (AMD EPYC).", "a search of a boundary's structures on the learned potential PET-MAD (22 atoms): 32 s on 16 vCPUs (AMD EPYC).", "r²SCAN relaxation of a fault, with single points of it and of the perfect crystal, in the DFT code (22 atoms): 722 s on 16 vCPUs (AMD EPYC).", "a search of a guest's sites and forms on the learned potential PET-MAD (132 atoms): 51 s on 16 vCPUs (AMD EPYC).", "r²SCAN runs of the wide cell without a guest, in the DFT code, 2 runs (132 atoms): 444 to 1,190 s each on 16 vCPUs (AMD EPYC 9755, Intel Xeon).", "r²SCAN relaxation and single point of a guest at one site, in the DFT code, 4 runs (132 atoms): 1,059 to 1,895 s each on 32 vCPUs (AMD EPYC, AMD EPYC 9755).", "r²SCAN relaxation and single point of a guest at one site, in the DFT code (132 atoms): 3,480 s on 16 vCPUs (AMD EPYC 9755).", "PBEsol search for the perfect crystal's volume, in the DFT code (2 atoms): 5 s on 8 vCPUs (AMD EPYC).", "PBEsol single points on r²SCAN's structures, in the DFT code, 3 runs (132 atoms): 694 to 1,648 s each on 16 vCPUs (Intel Xeon, Intel Xeon 6975P-C).", "RPBE search for the perfect crystal's volume, in the DFT code (2 atoms): 6 s on 8 vCPUs (AMD EPYC).", "RPBE single points on r²SCAN's structures, in the DFT code, 3 runs (132 atoms): 413 to 2,830 s each on 16 vCPUs (AMD EPYC, Intel Xeon)."]}